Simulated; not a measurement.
{"capacitor": "A film of wurtzite AlN (0001), 8 cation planes thick, at the polar bulk's lattice, between Mo(110) electrodes, polarised upwards, with one N moved from the film's outermost layer into the electrode at the top face", "model": "It's a periodic stack at 0 K, which starts as one domain with abrupt, coherent interfaces, though the search may move their outermost anions. One slab of the electrode joins the film's top to the next image's bottom, which shorts the capacitor. The cell's area is 41.6 Å², each plane has 5 of the film's cations, and the electrodes are strained onto it. Unless a change is named, the film starts stoichiometric, in whole bilayers. Polarisation is counted from the flat, layered form's, so it points to the metal-polar face.", "method": "Plane-wave PAW DFT in VASP 6.6.1 at 520 eV, with 4 irreducible k-points, Gaussian smearing of 0.15 eV and no spin. For each face the learned potential PET-MAD proposed structures, from a basin-hopping search of the registry and the outermost atoms' places, at one orientation of the electrode. The whole stack's atoms and its third cell vector were then relaxed in r²SCAN+rVV10, with PET-MAD proposing the steps. Every other method is a single point on that structure. In that relaxed stack PET-MAD tried 5 anions to take and 24 places for the atom. After three DFT steps its best starts had 0.01 eV and 0.00 eV over the one that was relaxed in r²SCAN+rVV10, as a neutral cell. The defect repeats every 42 Å² (2.4×10¹⁴ cm⁻²), with its nearest image 5.4 Å away. A defect can trade electrons with the electrodes, and a charged one is then a sheet of charge, which can cost more than a dilute one would. No atom enters or leaves the cell. Where atoms took each other's sites, the defect is given where it ended. The emptied site is carried with the cation planes beside it. The bands' shifts are those of the electrostatic potential at the cations. A barrier is the distance from the Fermi level to the film's band edge, extrapolated to its outermost cations along the straight line of the electrostatic potential at its middle's atoms, whose slope is the field. In a polar (001) fluorite that line is fitted with a tail from each face, which falls to 31% a plane, so its field is the one that the middle would have without the faces' distortions. r²SCAN+rVV10's edges are those of a crystal that repeats the film's middle, on a Γ-centred mesh and without spin–orbit coupling. A layer's offset is null where it lacks a fifth or more of the bulk's anions.", "known_errors": "These energies have no measured values to be checked against. Faces of nearly the same energy can have very different barriers, and the search can miss a lower one. Between HfO₂, Hf₀.₅Zr₀.₅O₂ and ZrO₂ on one electrode, beyond the usual shift between those films, 30% of the barriers differed by over 0.25 eV (14% of their mean), and the worst by 2.5 eV, which can reverse the change on switching. So such a difference may come from the face that was found, and not from the film or electrode.", "numerical_checks": "The relaxation took 5 DFT points, and left a largest force of 0.020 eV/Å. A single point with spin ended with no moment over 0.05 µB.", "the_film's_bulk": {"lattice": "stress-free", "atoms_in_its_cell": 4, "that_cell's_r²SCAN+rVV10_edges_A": [3.101, 3.101, 4.968], "angles_deg": [90.0, 90.0, 120.0], "gaps_eV": {"r²SCAN+rVV10": 4.93, "PBEsol": 4.22, "LDA": 4.32, "RPBE": 4.34, "TASK": 6.01, "HSE06": 5.67}, "the_polar_phase's_r²SCAN+rVV10_polarisation_across_the_film_uC_per_cm2": 135.2, "its_PBEsol_optical_permittivity": 4.7}, "the_electrodes": {"crystal": "bcc Mo", "face": "Mo(110)", "r²SCAN+rVV10_bulk_a_b_c_A": [3.14, 3.14, 3.14], "principal_strains_to_fit_the_film_percent": [0.8, -1.3], "atomic_planes": 5, "atoms_in_its_first_plane": {"Mo": 6}}, "energy_to_make_it_eV": {"r²SCAN+rVV10": 2.96, "PBEsol": 2.42, "LDA": 2.44, "RPBE": 2.6, "the_methods_agree_in_sign": "yes", "PBEsol_on_a_finer_k-mesh": 2.26}, "without_the_defect": {"outcome": "It stays polar, with 101% of the bulk's polarisation across its middle.", "r²SCAN+rVV10_barriers_at_the_bottom_and_top_eV": {"for_electrons": [2.28, 2.92], "for_holes": [2.66, 2.03]}, "r²SCAN+rVV10_upward_field_MV_per_cm": 3.6}, "r²SCAN+rVV10_surroundings": {"the_emptied_site": {"height_above_the_bottom_cation_plane_A": 16.89, "its_nearest_atoms_before_A": "Al 1.89; Al 1.89; Al 1.90; Al 1.91", "and_after_A": "Al 2.07; Al 2.15; Al 2.16; Al 2.24; Mo 2.66"}, "the_moved_or_added_atom": {"height_above_the_bottom_cation_plane_A": 21.02, "its_nearest_atoms_A": "Mo 2.00; Mo 2.05; Mo 2.13; Mo 2.14; Mo 2.18; Mo 2.22", "Bader_charge_e": -1.35, "depth_past_the_electrode's_first_plane_of_metal_A": 0.97}, "electrons_that_the_electrode's_own_atoms_gain_at_the_bottom_and_top_by_Bader": [0.03, -0.79], "cation_planes_from_the_bottom": {"height_A": [0.0, 2.48, 4.96, 7.45, 9.93, 12.41, 14.89, 17.6], "cations'_offset_above_their_layer's_anions_A": [0.59, 0.58, 0.58, 0.58, 0.58, 0.58, 0.58, null], "that_offset_in_the_bulk_A": [0.59, 0.59, 0.59, 0.59, 0.59, 0.59, 0.59, 0.59], "states_at_the_Fermi_level_per_eV_and_cation": [0.0087, 0.00072, 8.1e-05, 2.4e-05, 8.8e-05, 0.00089, 0.006, 0.034], "cations'_mean_Bader_charge_e": [2.38, 2.4, 2.4, 2.4, 2.4, 2.39, 2.37, 1.86], "that_offset_without_the_defect_A": [0.6, 0.59, 0.6, 0.6, 0.6, 0.6, 0.6, 0.64], "the_defect's_shift_of_the_bands_against_the_Fermi_level_eV": [-0.03, -0.17, -0.31, -0.46, -0.6, -0.71, -0.72, -0.31]}}, "r²SCAN+rVV10_structure": {"formula": "N40Al40Mo30", "cell_A": [[0.0, 5.371, 0.0], [-7.752, 2.685, 0.0], [3.59, -2.829, 31.621]], "only_these_atoms_are_printed": "those within 4.5 Å of the defect", "the_emptied_site_x_y_z_A": [-6.1, 5.31, 16.89], "atoms_x_y_z_A": "N -1.44 0.81 14.30; N -7.65 6.18 14.30; N -2.99 3.50 14.31; N -4.54 6.19 14.31; N -6.09 3.48 14.32; Al -6.09 5.29 14.64; Al -7.66 7.97 14.94; Al -1.45 2.59 14.94; Al -2.98 5.28 14.94; Al -4.52 2.61 14.96; N -7.65 7.94 16.79; N -1.44 2.59 16.79; N -3.01 5.30 16.80; N -4.53 2.59 16.83; Al -1.44 0.81 17.51; Al -2.95 3.54 17.52; Al -6.10 3.28 17.62; Al -4.43 6.25 17.64; Al -0.10 3.58 17.71; Mo -6.25 5.16 19.54; Mo -3.84 3.06 20.11; Mo -1.44 4.04 20.12; Mo -6.48 2.25 20.15; Mo -3.89 5.79 20.21; Mo -1.29 1.31 20.21; N -7.08 4.11 21.02; Mo -5.23 6.64 22.31; Mo -5.28 3.97 22.32; Mo -0.04 3.01 22.34; Mo -2.66 4.81 22.38; Mo -2.68 2.16 22.39; Mo -0.13 0.22 22.48; Mo -6.56 4.81 24.59; Mo -1.40 1.24 24.61; Mo -6.55 7.48 24.62"}, "notes_on_the_results": {"doubts": ["At one face or both, the electrode's atoms moved by a median of up to 0.6 Å against the film, so the energy includes its sliding or rearranging."]}, "run_times": ["r²SCAN+rVV10 relaxation of the film's bulk crystal in VASP (4 atoms): 126 s on 32 vCPUs (AMD EPYC).", "r²SCAN+rVV10, PBEsol, LDA, RPBE, TASK band edges of the film's bulk crystal in VASP (4 atoms): 22 s on 32 vCPUs (AMD EPYC).", "HSE06 band edges of the film's bulk crystal in VASP (4 atoms): 49 s on 32 vCPUs (AMD EPYC).", "r²SCAN+rVV10 Berry phases and PBEsol optical permittivity of the film's bulk crystal in VASP (4 atoms): 206 s on 32 vCPUs (Intel Xeon).", "r²SCAN+rVV10 relaxation of an electrode's bulk crystal in VASP (2 atoms): 164 s on 16 vCPUs (AMD EPYC).", "search for an interface's structure with the learned potential PET-MAD, 2 runs (70 atoms): 196 to 304 s each on 32 vCPUs (AMD EPYC, Intel Xeon).", "first relaxation of a capacitor with the learned potential PET-MAD (110 atoms): 11 s on 8 vCPUs (Intel Xeon).", "r²SCAN+rVV10 relaxation of a capacitor in VASP, with steps from PET-MAD, 4 runs (110 atoms): 314 to 2,690 s each on 32 vCPUs (AMD EPYC, Intel Xeon).", "search for a defect's site with the learned potential PET-MAD, 2 runs (110 atoms): 129 to 136 s each on 32 vCPUs (Intel Xeon).", "r²SCAN+rVV10 single point of a capacitor in VASP, with Bader charges by critic2, 2 runs (110 atoms): 294 to 332 s each on 32 vCPUs (AMD EPYC, Intel Xeon).", "PBEsol, LDA, RPBE single points of a capacitor in VASP, 2 runs (110 atoms): 280 to 288 s each on 32 vCPUs (AMD EPYC, Intel Xeon).", "PBEsol single point of a capacitor in VASP, 2 runs (110 atoms): 256 to 273 s each on 32 vCPUs (AMD EPYC, Intel Xeon).", "r²SCAN+rVV10 single point of a capacitor with spin in VASP, 2 runs (110 atoms): 755 to 781 s each on 32 vCPUs (AMD EPYC).", "TASK single point of a capacitor in VASP (110 atoms): 430 s on 32 vCPUs (AMD EPYC).", "r²SCAN+rVV10 band edges and Berry phase of a crystal that repeats the film's middle in VASP (4 atoms): 48 s on 32 vCPUs (AMD EPYC)."]}